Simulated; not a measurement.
{"formula": "TaFe2Pt9", "space_group": "P4/mmm", "property": "magnetocrystalline anisotropy and orbital moments", "method": {"name": "r²SCAN with spin–orbit coupling, in the projected form, by second variation, summed by tetrahedra", "program": "dft", "known_error": "On 20 ferromagnetic metals in our tests, given their measured structures and orders, it had the measured easy direction for 16 and the anisotropy constant within a factor of two for 10, but another order can reverse its sign. r²SCAN has no unique form for spins that can tilt. On 60 random magnets with small cells, in the DFT code but with smearing, older PAW data and coarser k-meshes, the spin–orbit part in its multicollinear form, which we trust less, differed from the projected form's by a median of 21%, and had the other sign for 6. In the projected form, second variation came within 10% of self-consistent runs for 56 of the 58 of those that had both."}, "notes": ["With so heavy an element, second variation can be a third off a self-consistent result.", "The anisotropy is for 0 K, and includes the dipolar energy. We haven't tested the orbital moments against measurements.", "An element's sites are numbered as they come in the structure.", "The remaining notes are on the crystal's structure and ground state.", "r²SCAN can give a metal moments that are too large, or that the real one lacks, and can choose the wrong order."], "values": {"anisotropy_constant_MJ_per_m3": 0.71, "anisotropy_energy_meV_per_magnetic_atom": 0.4, "easy_axis": "a", "hard_axis": "c", "direction_is_clear_of_the_k_point_error": true, "orbital_moments_μB": {"spins along a": {"Ta": -0.003, "Fe": 0.069, "Pt4": 0.009}, "spins along b": {"Ta": 0.001, "Fe": 0.066, "Pt4": 0.01}}}, "structure": {"cell": {"a": 3.919, "c": 11.722}, "sites": [["Ta", "1a", 0, 0, 0], ["Fe", "2g", 0, 0, 0.3413], ["Pt", "1c", 0.5, 0.5, 0], ["Pt", "2e", 0, 0.5, 0.5], ["Pt", "2h", 0.5, 0.5, 0.3338], ["Pt", "4i", 0, 0.5, 0.1667]], "relaxed_in": "r²SCAN", "starting_structure": "a guess, made by putting other elements into a known structure and scaling its cell"}, "ground_state": {"method": "r²SCAN", "program": "dft", "energy_above_hull_meV_per_atom": 0, "magnetic_order": "antiferromagnetic"}, "notes_on_the_results": {"notes": ["In the calculated order, spins are opposed in all of the Fe–Fe pairs at 3.72 Å and in half at 3.92 Å. The real crystal's pattern can be another.", "Spin–orbit coupling is added to the collinear state by second variation. In r²SCAN the spin moments within atomic spheres are Fe ±3.61 μB.", "The easiest direction is a. Spins along b cost 0.396 meV per magnetic atom more, and along c, the hardest, 0.600. The barrier between the first two is K = 0.71 MJ/m³, to within about 0.04 from the k-points and how they are summed. The order has less symmetry than the crystal, and this is for the domain whose spins are reversed by the shortest step along b and kept by that along a.", "In meV per magnetic atom, the energy along b less that along a is made of +0.359 from spin–orbit coupling in second variation with smearing, −0.011 from removing the smearing and +0.049 from the dipolar fields between the atoms (without a sample's shape). Half the change in each element's spin–orbit energy is Ta −0.020, Fe +0.112, Pt +0.339. That splits what two elements cause together equally between them, and would add up to the first part if second order were exact.", "Orbital moments are means over a site's atoms, projected on orthogonalised (Löwdin) atomic orbitals, in second variation, and positive where parallel to the atom's spin.", "The dipolar part is summed over the spin density of the run without spin–orbit coupling. It leaves out each atom's field on itself, taking an atom to be all the points that lie nearest to it.", "In its projected form, r²SCAN sees the spin density only along the direction that is being tested, so a tilt of the spins away from that direction has no exchange field.", "The finest k-mesh has 1,200 points. The directions' energies are summed on it by tetrahedra, which have no smearing but converge more slowly with the k-mesh. The density, the spin and orbital moments and the elements' shares have a Gaussian smearing of 0.1 eV. The PAW data and the cutoff, of 627 eV, are the defaults of the DFT code."]}, "run_times": {"this_property": ["r²SCAN single point (24 atoms, 150 k-points, spin-polarised): 47 s on 16 vCPUs (Intel Xeon).", "NumPy and SciPy, dipolar sum over the spin density: 11 s on 16 vCPUs (Intel Xeon).", "r²SCAN single point with force-theorem magnetic anisotropy, continued from the converged state (24 atoms, 150 k-points, 1,200-point k-mesh for the non-self-consistent bands, spin-polarised): 17 min on 16 vCPUs (Intel Xeon).", "Together these used 4.7 vCPU-hours."]}}